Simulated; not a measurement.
{"material": "P-6m2 WC(10-10) on I4/mmm Ba₃In₂O₆(001)", "family": "metals on semiconductors and insulators", "design": {"substrate": "Ba3In2O6", "film": "WC", "fit": 1}, "method": "One abrupt interface between two stoichiometric slabs in vacuum, at 0 K, with the film strained to the substrate. Indices are on the axes of each space group's standard setting. Each crystal was relaxed beforehand in r²SCAN+rVV10 in VASP. The learned potential PET-MAD ranked its faces and endings, and with D3 chose the arrangement, and but for magnetic metals and some other magnets set the film's thinning and inner displacements and each slab's far face, which DFT holds as they are. r²SCAN+rVV10 in our DFT code (PAW, 480 eV, dipole correction) relaxed up to 6 Å on each side of the interface, and the same atoms of each slab alone, for up to three pairs of endings. The values are those of the pair with the highest work of separation less the cost of its two cuts, which is the potential's less what the bare slabs gain in DFT. Band edges are those of the unstrained bulk crystals in HSE06, plus any spin–orbit shift from r²SCAN in VASP, lined up by the atoms' potentials in each slab's middle, and followed to the interface along any field there.", "check_against_measurements": {"summary": "The barriers were compared with published measurements on 249 pairs, whatever face was measured and with a pair's two barriers related by its measured gap, and were 0.45 eV off for electrons and 0.53 for holes (root mean square), with the largest misses on wide gaps. Their differences between two substrates under one metal beat predicting none, though for electrons only narrowly without the gaps of over 5 eV, but those between two metals on one substrate didn't: they were 0.44 eV off against 0.38, though 70% of those measured at 0.2 eV or more had the right sign. The works were compared with those of 62 pairs, mostly from liquid drops on ceramics or glass and then raised by 28% (the median by which the solid metals' calculated surface energies exceed their liquids' measured surface tensions), and were 0.76 J/m² too high on average, most of all on nitrides, SiC and diamond, and their differences were worse than predicting none (1.04 against 0.54 J/m²). The dipole is unchecked. Where two metals' barriers were calculated to differ by 0.65 eV or more, the measured difference was typically a third of that, so a ranking of metals is the calculation's, and may not hold in real contacts. The 25 electron barriers that were calculated at 0.6 eV or less, with 1.5 eV or more for holes, were 0.5 eV too low on average. About a fifth of the library was added after this comparison: most of its magnets, ordered alloys and semimetals, every crystal of over 24 atoms, and those with Pr, Nd or a noble gas. Eleven electron barriers with those metals, seven of them Cr's, were then 0.77 eV off, or 0.43 without Cr on BN, which was 2.2 eV too low. Three more were stopped unfinished.", "properties": {"electron barrier": {"bar": "missed, with an error in a change of substrate of 0.63 eV, against a bar of 0.40 and 1.31 for predicting no change", "least_change_taken_as_resolved": "0.65 eV"}, "hole barrier": {"bar": "missed, with an error in a change of substrate of 0.80 eV, against a bar of 0.40 and 1.71 for predicting no change", "least_change_taken_as_resolved": "0.8 eV"}}, "failed": {"a barrier's change between two metals on one substrate": "an error of 0.44 eV, against a bar of 0.40 and 0.38 for predicting no change", "work of separation": "an error in a change of 1.04 J/m², against a bar of 0.45 and 0.54 for predicting no change"}}, "known_limit": "Against measurements of liquid metals on crystals with a gap, this method's works of separation did worse than predicting no change. They are those of ideal, clean faces, and can be many times the measured ones, above all on diamond, SiC and nitrides. Our DFT code often warns that a k-mesh, which is shifted off Γ, lacks the crystal's symmetry. For 107 bulk crystals with that warning, the HSE06 gaps were within 0.1 eV of VASP's. Its effect on the slabs is untested.", "warnings": ["Nothing tests how far the two crystals would react in time, or whether this interface could be grown. Other faces, endings or oxygen contents can give very different values."], "caution": "Some of these results are doubtful; see the notes after them.", "substrate": {"formula": "Ba3In2O6", "space_group": "I4/mmm", "lattice_lengths_A": [4.193, 4.193, 21.545], "face": "(001)", "cells_in_the_ending": 1, "outer_planes_before_relaxing": "O, Ba at 0.3 Å, In at 2.1 Å, O₂ at 2.5 Å", "on_the_relaxed_bare_face": "each element's outermost atom lies at a depth of 0.0 Å for O, 0.3 Å for Ba and 2.1 Å for In", "hse06_gap_eV": 2.12, "r2scan_rvv10_gap_without_spin_orbit_coupling_eV": 1.33, "spin_orbit_coupling_included": true, "bare_ionisation_energy_eV": 5.05, "bare_electron_affinity_eV": 2.94}, "film": {"formula": "WC", "space_group": "P-6m2", "lattice_lengths_A": [2.905, 2.905, 2.833], "face": "(10-10)", "cells_in_the_ending": 1, "outer_planes_before_relaxing": "C, W at 0.8 Å, C at 2.5 Å", "on_the_relaxed_bare_face": "each element's outermost atom lies at a depth of 0.0 Å for C and 0.6 Å for W", "note": "The lattice lengths are the unstrained crystal's, and the bare levels the strained film's.", "bare_work_function_eV": 5.33}, "fit": "2 cells of WC(10-10) on 1 of Ba₃In₂O₆(001), with [1-21-3] along [010], in 17.6 Å² and 53 atoms; the film is strained by +4.7% and +2.1% in the plane and −2.0% along its normal", "values": {"electron_barrier_eV": 0.18, "hole_barrier_eV": 1.94, "work_of_separation_J_per_m2": 0.71, "shortest_distance_across_A": 2.7, "interface_dipole_eV": 2.22}, "standard_errors": {"electron_barrier_eV": 0.2, "hole_barrier_eV": 0.2, "interface_dipole_eV": 0.2}, "definitions": {"electron_barrier_eV": "The substrate's conduction edge less the Fermi level.", "hole_barrier_eV": "The Fermi level less the substrate's valence edge.", "work_of_separation_J_per_m2": "The energy to part the interface into two relaxed slabs, with the film still strained.", "shortest_distance_across_A": "The shortest distance between an atom of the substrate and one of the film.", "interface_dipole_eV": "How far joining raises the film's levels against the substrate's, from where a common vacuum level puts them.", "standard_errors": "Rough allowances for tied endings, a field in a slab, charge in r²SCAN's bands or a semimetal's gap on the k-mesh. They aren't statistical, and leave out the method's own error."}, "search": ["the learned potential PET-MAD, with D3's dispersion, relaxed 32 placings, and has a work of separation of 0.82 J/m² for this one", "Ba₃In₂O₆ ends, before relaxing and in one cell of its face, in O, Ba at 0.3 Å, In at 2.1 Å, O₂ at 2.5 Å", "WC ends, before relaxing and in one cell of its face, in C, W at 0.8 Å, C at 2.5 Å"], "other_endings": [], "bonding": "shortest distance across 2.70 Å (W–O, the film's atom first); contacts within 1.17 times their covalent radii and 0.7 Å of both atoms' shortest: W–Ba 5.7 per nm² at 3.24 Å, C–Ba 22.8 per nm² at 3.34–3.38 Å", "structure": {"cell_A": [[4.193, 0.0, 0.0], [0.0, 4.193, 0.0], [0.0, 0.0, 56.0]], "symbols": "O Ba In O O Ba O O In Ba O O Ba In O O Ba O O In Ba O O Ba In O O Ba O O In Ba O W C W C W C W C W C W C W C W C W C W C", "substrate_atoms": 33, "positions_from_the_learned_potential_A": [[2.09, 2.1, 6.75], [0.0, 4.19, 7.07], [2.1, 2.1, 8.81], [2.1, 0.0, 9.21], [4.19, 2.1, 9.21], [4.19, 4.19, 11.02], [2.1, 0.0, 12.83], [0.0, 2.1, 12.83], [2.1, 2.1, 13.23], [0.0, 0.0, 14.97], [2.1, 2.1, 15.31], [0.0, 0.0, 17.52], [2.1, 2.1, 17.86], [4.19, 4.19, 19.6], [0.0, 2.1, 19.99], [2.1, 0.0, 19.99], [2.1, 2.1, 21.8], [0.0, 2.1, 23.61], [2.1, 0.0, 23.61], [0.0, 0.0, 24.0], [2.1, 2.1, 25.75], [4.19, 4.19, 26.08], [2.1, 2.1, 28.29], [0.0, 0.0, 28.63], [2.1, 2.1, 30.37], [2.1, 0.0, 30.77], [0.0, 2.1, 30.77], [4.19, 4.19, 32.53], [2.1, 0.0, 34.42], [4.19, 2.09, 34.42], [2.09, 2.1, 34.81], [4.18, 4.19, 36.39], [2.14, 2.1, 36.9], [2.14, 2.11, 49.25], [2.14, 0.01, 48.59], [3.19, 1.06, 46.89], [1.09, 1.06, 46.05], [2.15, 2.11, 44.41], [2.15, 0.01, 43.59], [3.19, 1.06, 41.94], [1.1, 1.06, 41.17], [2.15, 2.1, 39.3], [2.15, 0.0, 38.94], [0.05, 0.01, 49.25], [0.05, 2.11, 48.59], [1.1, 3.16, 46.89], [3.19, 3.15, 46.05], [0.05, 0.01, 44.41], [0.05, 2.1, 43.59], [1.11, 3.15, 41.94], [3.19, 3.15, 41.16], [0.06, 0.01, 39.55], [0.05, 2.1, 38.94]], "relaxed_positions_A": [[2.09, 2.1, 6.75], [0.0, 4.19, 7.07], [2.1, 2.1, 8.81], [2.1, 0.0, 9.21], [4.19, 2.1, 9.21], [4.19, 4.19, 11.02], [2.1, 0.0, 12.83], [0.0, 2.1, 12.83], [2.1, 2.1, 13.23], [0.0, 0.0, 14.97], [2.1, 2.1, 15.31], [0.0, 0.0, 17.52], [2.1, 2.1, 17.86], [4.19, 4.19, 19.6], [0.0, 2.1, 19.99], [2.1, 0.0, 19.99], [2.1, 2.1, 21.8], [0.0, 2.1, 23.61], [2.1, 0.0, 23.61], [0.0, 0.0, 24.0], [2.1, 2.1, 25.75], [4.19, 4.19, 26.08], [2.1, 2.1, 28.29], [0.0, 0.0, 28.63], [2.1, 2.1, 30.37], [2.1, 0.0, 30.77], [0.0, 2.1, 30.77], [4.2, 4.19, 32.56], [2.1, 0.0, 34.37], [4.2, 2.1, 34.37], [2.1, 2.1, 34.78], [4.19, 4.19, 36.44], [2.12, 2.1, 36.85], [2.13, 2.1, 49.44], [2.13, 0.01, 48.79], [3.18, 1.05, 47.09], [1.08, 1.05, 46.25], [2.13, 2.1, 44.6], [2.13, 0.0, 43.79], [3.18, 1.06, 42.13], [1.09, 1.06, 41.33], [2.13, 2.1, 39.55], [2.13, 0.0, 39.07], [0.03, 0.01, 49.44], [0.03, 2.1, 48.79], [1.08, 3.15, 47.09], [3.17, 3.15, 46.25], [0.03, 0.01, 44.6], [0.04, 2.1, 43.79], [1.09, 3.15, 42.13], [3.17, 3.14, 41.33], [0.04, 0.0, 39.69], [0.03, 2.1, 39.07]], "largest_force_eV_per_A": 0.043}, "notes_on_the_results": {"warnings": ["The Fermi level has reached r²SCAN's own conduction band, whose carriers hold it back, so the barriers are less sure. The edges are read just behind the relaxed atoms."]}, "run_times": ["structure search with the learned potential PET-MAD and D3 (53 atoms): 96 s on 16 vCPUs (AMD EPYC).", "r²SCAN+rVV10 potentials and edges of a bulk crystal in our DFT code (11 atoms): 12 s on 16 vCPUs (AMD EPYC).", "HSE06 band edges of a bulk crystal in our DFT code (11 atoms): 8 s on 16 vCPUs (AMD EPYC).", "r²SCAN+rVV10 relaxation of a slab in our DFT code, 3 runs (20 to 53 atoms): 23 to 129 s each on 16 vCPUs (AMD EPYC, Intel Xeon).", "r²SCAN+rVV10 single point of a slab in our DFT code, 3 runs (20 to 53 atoms): 10 to 148 s each on 16 vCPUs (AMD EPYC)."]}